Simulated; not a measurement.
{"material": "P-3m1 BaMg₂As₂(0001) on Pnma La₂TiO₅(001)", "family": "junctions of semiconductors and insulators", "design": {"substrate": "La2TiO5", "film": "BaMg2As2", "fit": 1}, "method": "One abrupt interface between two stoichiometric slabs in vacuum, at 0 K, with the film strained to the substrate. Indices are on the axes of each space group's standard setting. Each crystal was relaxed beforehand in r²SCAN+rVV10 in VASP. The learned potential PET-MAD ranked its faces and endings, and with D3 chose the arrangement, and but for magnetic metals and some other magnets set the film's thinning and inner displacements and each slab's far face, which DFT holds as they are. r²SCAN+rVV10 in our DFT code (PAW, 480 eV, dipole correction) relaxed up to 6 Å on each side of the interface, and the same atoms of each slab alone, for up to three pairs of endings. The values are those of the pair with the highest work of separation less the cost of its two cuts, which is the potential's less what the bare slabs gain in DFT. Band edges are those of the unstrained bulk crystals in HSE06, plus any spin–orbit shift from r²SCAN in VASP, lined up by the atoms' potentials in each slab's middle, and followed to the interface along any field there.", "check_against_measurements": {"summary": "The valence offsets were compared with published measurements on 103 pairs, whatever face was measured, and the conduction offsets on 40, many of them derived from measured gaps. They were 0.91 and 0.93 eV off (root mean square). Half of the valence offsets were within 0.38 eV, but 19 missed by over 1 eV, and the worst by 3.9 eV. Sorted afterwards, those with a face that is said to be made neutral by a partly filled plane, or with a warning of a field, did no better than predicting no change, and those with a gap of over 6 eV were about 1.2 eV off. The work and the dipole are unchecked. About a fifth of the library was added after this comparison: most of its magnets, ordered alloys and semimetals, every crystal of over 24 atoms, and those with Pr, Nd or a noble gas.", "properties": {"valence offset": {"bar": "missed, with a mean error in a change of 0.92 eV, against a bar of 0.35 and 1.76 for predicting no change", "least_change_taken_as_resolved": "0.95 eV"}, "conduction offset": {"bar": "missed, with a mean error in a change of 0.70 eV, against a bar of 0.35 and 1.42 for predicting no change", "least_change_taken_as_resolved": "0.95 eV"}}}, "warnings": ["Only those faces of La₂TiO₅ that have small cells were tried, so it may have one of lower energy.", "Nothing tests how far the two crystals would react in time, or whether this interface could be grown. Other faces, endings or oxygen contents can give very different values."], "substrate": {"formula": "La2TiO5", "space_group": "Pnma", "lattice_lengths_A": [10.996, 3.919, 11.378], "face": "(001)", "cells_in_the_ending": 1, "outer_planes_before_relaxing": "O, La at 0.3 Å, TiO₂ at 1.0 Å, O at 1.5 Å", "on_the_relaxed_bare_face": "each element's outermost atom lies at a depth of 0.0 Å for O, 0.2 Å for La and 0.9 Å for Ti", "hse06_gap_eV": 5.09, "r2scan_rvv10_gap_without_spin_orbit_coupling_eV": 3.82, "spin_orbit_coupling_included": true, "bare_ionisation_energy_eV": 6.11, "bare_electron_affinity_eV": 1.01}, "film": {"formula": "BaMg2As2", "space_group": "P-3m1", "lattice_lengths_A": [4.468, 4.468, 7.729], "face": "(0001)", "cells_in_the_ending": 1, "outer_planes_before_relaxing": "Mg, As at 0.8 Å, Ba at 2.9 Å", "on_the_relaxed_bare_face": "each element's outermost atom lies at a depth of 0.0 Å for Mg, 0.6 Å for As and 2.8 Å for Ba", "note": "The lattice lengths are the unstrained crystal's, and the bare levels the strained film's.", "hse06_gap_eV": 1.57, "r2scan_rvv10_gap_without_spin_orbit_coupling_eV": 1.4, "spin_orbit_coupling_included": true, "bare_ionisation_energy_eV": 4.24, "bare_electron_affinity_eV": 2.66}, "fit": "5 cells of BaMg₂As₂(0001) on 2 of La₂TiO₅(001), with [1-100] along [010], in 86.2 Å² and 203 atoms; the film is strained by +1.3% and −1.6% in the plane and +0.2% along its normal", "values": {"valence_offset_eV": 3.15, "conduction_offset_eV": -0.37, "work_of_separation_J_per_m2": 1.48, "shortest_distance_across_A": 1.97, "interface_dipole_eV": 1.29, "alignment": "straddling (type I), with the lower conduction edge in BaMg₂As₂ and the higher valence edge in BaMg₂As₂"}, "standard_errors": {}, "definitions": {"valence_offset_eV": "The film's valence edge less the substrate's.", "conduction_offset_eV": "The film's conduction edge less the substrate's.", "work_of_separation_J_per_m2": "The energy to part the interface into two relaxed slabs, with the film still strained.", "shortest_distance_across_A": "The shortest distance between an atom of the substrate and one of the film.", "interface_dipole_eV": "How far joining raises the film's levels against the substrate's, from where a common vacuum level puts them."}, "search": ["the learned potential PET-MAD, with D3's dispersion, relaxed 30 placings of 3 pairs of endings, and has a work of separation of 1.50 J/m² for this one", "La₂TiO₅ ends, before relaxing and in one cell of its face, in O, La at 0.3 Å, TiO₂ at 1.0 Å, O at 1.5 Å", "BaMg₂As₂ ends, before relaxing and in one cell of its face, in Mg, As at 0.8 Å, Ba at 2.9 Å"], "other_endings": ["in the same DFT with La₂TiO₅ ending in La, O at 0.3 Å, TiO₂ at 2.0 Å, O at 2.6 Å, which ranks 0.62 J/m² behind: valence offset +2.06 eV, conduction offset −1.46 eV, dipole +0.87 eV and work of separation 0.91 J/m², with a bare ionisation energy of 5.43 eV for La₂TiO₅ and Mg–O nearest across (its joined cell's furthest atom, of O, moved 2.39 Å; less sure, for a rearranged joined cell and a rearranged bare slab)", "in the same DFT with La₂TiO₅ ending in O, La at 0.5 Å, O at 0.8 Å, TiO at 2.6 Å (the cut goes through a plane of TiO₂, and leaves it partly filled, with O), which ranks 0.79 J/m² behind: valence offset +3.77 eV, conduction offset +0.25 eV, dipole +2.35 eV and work of separation 0.79 J/m², with a bare ionisation energy of 5.66 eV for La₂TiO₅ and Mg–O nearest across (its joined cell's furthest atom, of Mg, moved 0.55 Å)"], "bonding": "shortest distance across 1.97 Å (Mg–O, the film's atom first); contacts within 1.17 times their covalent radii and 0.7 Å of both atoms' shortest: Mg–O 7.0 per nm² at 1.97–2.09 Å, As–Ti 2.3 per nm² at 2.75–2.94 Å, As–La 2.3 per nm² at 3.11–3.17 Å", "structure": {"cell_A": [[-7.839, 0.0, 0.0], [-3.919, -10.996, 0.0], [0.0, 0.0, 57.6]], "symbols": "O La O O Ti O La O O La O Ti O O La O O La O O Ti O La O O La O Ti O O La O O La O O Ti O La O O La O Ti O O La O O La O O Ti O La O O La O Ti O O La O O La O O Ti O La O O La O Ti O O La O O La O O Ti O La O O La O Ti O O La O O La O O Ti O La O O La O Ti O O La O O La O O Ti O La O O La O Ti O O La O Mg As Ba As Mg Mg As Ba As Mg Mg As Ba As Mg Mg As Ba As Mg Mg As Ba As Mg Mg As Ba As Mg Mg As Ba As Mg Mg As Ba As Mg Mg As Ba As Mg Mg As Ba As Mg Mg As Ba As Mg Mg As Ba As Mg Mg As Ba As Mg Mg As Ba As Mg Mg As Ba As Mg", "substrate_atoms": 128, "positions_from_the_learned_potential_A": [[-4.9, -8.48, 6.63], [-6.86, -7.16, 6.86], [-4.89, -5.76, 7.5], [-4.89, -2.21, 7.2], [-6.87, -2.04, 7.63], [-6.86, -0.44, 8.34], [-4.9, -9.87, 8.54], [-6.86, -8.49, 8.76], [-6.86, -3.08, 9.06], [-4.89, -4.58, 9.37], [-6.85, -5.82, 10.15], [-6.84, -7.57, 10.44], [-4.9, -8.06, 10.45], [-4.9, -0.07, 10.7], [-6.86, -1.46, 11.13], [-4.9, -2.99, 11.44], [-6.86, -7.99, 12.22], [-4.9, -9.5, 12.53], [-6.86, -10.9, 13.0], [-6.86, -2.88, 13.25], [-4.9, -3.37, 13.29], [-4.9, -5.09, 13.77], [-6.86, -6.55, 14.28], [-4.9, -7.91, 14.44], [-4.9, -2.41, 14.92], [-6.86, -1.05, 15.08], [-4.9, -10.59, 15.59], [-4.9, -8.87, 16.07], [-6.86, -8.38, 16.11], [-6.86, -5.41, 16.36], [-4.9, -4.0, 16.83], [-6.86, -2.49, 17.13], [-4.9, -8.5, 17.91], [-6.86, -6.99, 18.22], [-4.9, -5.59, 18.69], [-4.9, -2.61, 18.94], [-6.86, -2.13, 18.98], [-6.86, -0.41, 19.46], [-4.9, -9.94, 19.96], [-6.86, -8.59, 20.13], [-6.86, -3.09, 20.61], [-4.9, -4.45, 20.77], [-6.86, -5.91, 21.28], [-6.86, -7.63, 21.76], [-4.9, -8.11, 21.79], [-4.9, -0.09, 22.05], [-6.86, -1.49, 22.52], [-4.9, -3.0, 22.82], [-6.87, -7.95, 23.63], [-4.91, -9.52, 23.92], [-6.83, -10.91, 24.42], [-6.84, -2.97, 24.62], [-4.9, -3.37, 24.63], [-4.89, -5.05, 25.32], [-6.89, -6.4, 25.6], [-5.07, -7.87, 26.08], [-4.76, -2.26, 26.11], [-6.86, -1.08, 26.3], [-4.68, -10.47, 26.83], [-4.81, -8.87, 27.56], [-6.88, -9.39, 27.88], [-6.84, -5.42, 27.78], [-4.89, -3.94, 27.87], [-6.92, -2.46, 28.15], [-8.82, -8.48, 6.63], [-2.94, -7.16, 6.86], [-8.81, -5.76, 7.5], [-0.97, -2.21, 7.2], [-2.95, -2.04, 7.63], [-2.94, -0.44, 8.34], [-8.82, -9.87, 8.54], [-10.78, -8.49, 8.76], [-2.94, -3.08, 9.06], [-8.81, -4.58, 9.37], [-2.93, -5.82, 10.15], [-2.93, -7.57, 10.44], [-8.82, -8.06, 10.45], [-0.98, -0.07, 10.7], [-2.94, -1.46, 11.13], [-8.82, -2.99, 11.44], [-2.94, -7.99, 12.22], [-8.82, -9.5, 12.53], [-10.78, -10.9, 13.0], [-2.94, -2.88, 13.25], [-8.82, -3.37, 13.29], [-8.82, -5.09, 13.77], [-2.94, -6.55, 14.28], [-8.82, -7.91, 14.44], [-0.98, -2.41, 14.92], [-2.94, -1.05, 15.08], [-8.82, -10.59, 15.59], [-8.82, -8.87, 16.07], [-10.78, -8.38, 16.11], [-2.94, -5.41, 16.36], [-8.82, -4.0, 16.83], [-2.94, -2.49, 17.13], [-8.82, -8.5, 17.91], [-2.94, -6.99, 18.22], [-8.82, -5.59, 18.69], [-0.98, -2.61, 18.94], [-2.94, -2.13, 18.98], [-2.94, -0.41, 19.46], [-8.82, -9.94, 19.96], [-10.78, -8.59, 20.13], [-2.94, -3.09, 20.61], [-8.82, -4.45, 20.77], [-2.94, -5.91, 21.28], [-2.94, -7.63, 21.76], [-8.82, -8.11, 21.79], [-0.98, -0.09, 22.05], [-2.94, -1.49, 22.52], [-8.82, -3.0, 22.82], [-2.93, -7.96, 23.65], [-8.81, -9.53, 23.96], [-10.8, -10.85, 24.23], [-2.95, -3.15, 24.46], [-8.96, -3.37, 24.63], [-8.86, -5.01, 25.42], [-2.93, -6.61, 25.76], [-8.66, -7.84, 26.2], [-1.1, -2.22, 26.08], [-2.91, -0.78, 26.72], [-8.97, -10.49, 26.55], [-8.77, -9.1, 27.59], [-10.81, -8.36, 27.72], [-3.03, -5.5, 27.74], [-8.82, -3.95, 27.88], [-2.93, -2.67, 28.26], [-1.33, -1.07, 50.97], [-6.57, -9.87, 50.39], [-3.95, -9.86, 48.19], [-1.35, -1.07, 46.08], [-6.59, -9.87, 45.28], [-1.34, -1.07, 43.38], [-6.58, -9.87, 42.58], [-3.97, -9.87, 40.46], [-1.35, -1.07, 38.34], [-6.59, -9.87, 37.54], [-1.34, -1.07, 35.64], [-6.58, -9.87, 34.84], [-3.89, -9.8, 32.57], [-1.34, -0.98, 30.78], [-6.69, -9.92, 29.84], [-5.25, -3.27, 50.97], [-6.57, -1.07, 50.39], [-3.95, -1.07, 48.19], [-5.27, -3.27, 46.08], [-6.59, -1.07, 45.28], [-5.26, -3.27, 43.38], [-6.58, -1.07, 42.58], [-3.97, -1.07, 40.46], [-5.27, -3.27, 38.34], [-6.59, -1.07, 37.54], [-5.26, -3.27, 35.64], [-6.58, -1.07, 34.84], [-4.03, -1.01, 32.78], [-5.32, -3.42, 30.9], [-6.71, -1.42, 29.81], [-5.25, -7.67, 50.97], [-6.57, -5.47, 50.39], [-3.95, -5.47, 48.19], [-5.27, -7.67, 46.08], [-6.59, -5.47, 45.28], [-5.26, -7.67, 43.38], [-6.58, -5.47, 42.58], [-3.97, -5.47, 40.46], [-5.27, -7.67, 38.34], [-6.59, -5.47, 37.54], [-5.26, -7.67, 35.64], [-6.58, -5.47, 34.84], [-3.97, -5.56, 32.74], [-5.2, -7.76, 30.24], [-6.77, -5.78, 29.74], [-9.17, -5.47, 50.97], [-2.65, -3.27, 50.39], [-7.87, -3.27, 48.19], [-9.19, -5.47, 46.08], [-2.67, -3.27, 45.28], [-9.18, -5.47, 43.38], [-2.66, -3.27, 42.58], [-7.89, -3.27, 40.46], [-9.19, -5.47, 38.34], [-2.67, -3.27, 37.54], [-9.18, -5.47, 35.64], [-2.66, -3.27, 34.84], [-7.92, -3.25, 32.81], [-9.21, -5.36, 30.7], [-2.84, -2.95, 30.21], [-9.17, -9.87, 50.97], [-10.49, -7.67, 50.39], [-7.87, -7.67, 48.19], [-9.19, -9.87, 46.08], [-10.51, -7.67, 45.28], [-9.18, -9.87, 43.38], [-10.5, -7.67, 42.58], [-7.89, -7.67, 40.46], [-9.19, -9.87, 38.34], [-10.51, -7.67, 37.54], [-9.18, -9.87, 35.64], [-10.5, -7.67, 34.84], [-7.94, -7.68, 32.67], [-9.27, -9.97, 30.12], [-2.9, -6.91, 29.17]], "relaxed_positions_A": [[-4.9, -8.48, 6.63], [-6.86, -7.16, 6.86], [-4.89, -5.76, 7.5], [-4.89, -2.21, 7.2], [-6.87, -2.04, 7.63], [-6.86, -0.44, 8.34], [-4.9, -9.87, 8.54], [-6.86, -8.49, 8.76], [-6.86, -3.08, 9.06], [-4.89, -4.58, 9.37], [-6.85, -5.82, 10.15], [-6.84, -7.57, 10.44], [-4.9, -8.06, 10.45], [-4.9, -0.07, 10.7], [-6.86, -1.46, 11.13], [-4.9, -2.99, 11.44], [-6.86, -7.99, 12.22], [-4.9, -9.5, 12.53], [-6.86, -10.9, 13.0], [-6.86, -2.88, 13.25], [-4.9, -3.37, 13.29], [-4.9, -5.09, 13.77], [-6.86, -6.55, 14.28], [-4.9, -7.91, 14.44], [-4.9, -2.41, 14.92], [-6.86, -1.05, 15.08], [-4.9, -10.59, 15.59], [-4.9, -8.87, 16.07], [-6.86, -8.38, 16.11], [-6.86, -5.41, 16.36], [-4.9, -4.0, 16.83], [-6.86, -2.49, 17.13], [-4.9, -8.5, 17.91], [-6.86, -6.99, 18.22], [-4.9, -5.59, 18.69], [-4.9, -2.61, 18.94], [-6.86, -2.13, 18.98], [-6.86, -0.41, 19.46], [-4.9, -9.94, 19.96], [-6.86, -8.59, 20.13], [-6.86, -3.09, 20.61], [-4.9, -4.45, 20.77], [-6.86, -5.91, 21.28], [-6.86, -7.63, 21.76], [-4.9, -8.11, 21.79], [-4.9, -0.09, 22.05], [-6.86, -1.49, 22.52], [-4.9, -3.0, 22.82], [-6.87, -7.94, 23.63], [-4.91, -9.52, 23.95], [-6.83, -10.92, 24.4], [-6.85, -3.04, 24.64], [-4.9, -3.4, 24.63], [-4.87, -5.08, 25.33], [-6.88, -6.39, 25.61], [-5.08, -7.89, 26.09], [-4.77, -2.28, 26.1], [-6.86, -1.1, 26.31], [-4.69, -10.48, 26.78], [-4.82, -8.9, 27.58], [-6.88, -9.41, 27.89], [-6.85, -5.43, 27.79], [-4.88, -3.94, 27.88], [-6.91, -2.47, 28.16], [-8.82, -8.48, 6.63], [-2.94, -7.16, 6.86], [-8.81, -5.76, 7.5], [-0.97, -2.21, 7.2], [-2.95, -2.04, 7.63], [-2.94, -0.44, 8.34], [-8.82, -9.87, 8.54], [-10.78, -8.49, 8.76], [-2.94, -3.08, 9.06], [-8.81, -4.58, 9.37], [-2.93, -5.82, 10.15], [-2.93, -7.57, 10.44], [-8.82, -8.06, 10.45], [-0.98, -0.07, 10.7], [-2.94, -1.46, 11.13], [-8.82, -2.99, 11.44], [-2.94, -7.99, 12.22], [-8.82, -9.5, 12.53], [-10.78, -10.9, 13.0], [-2.94, -2.88, 13.25], [-8.82, -3.37, 13.29], [-8.82, -5.09, 13.77], [-2.94, -6.55, 14.28], [-8.82, -7.91, 14.44], [-0.98, -2.41, 14.92], [-2.94, -1.05, 15.08], [-8.82, -10.59, 15.59], [-8.82, -8.87, 16.07], [-10.78, -8.38, 16.11], [-2.94, -5.41, 16.36], [-8.82, -4.0, 16.83], [-2.94, -2.49, 17.13], [-8.82, -8.5, 17.91], [-2.94, -6.99, 18.22], [-8.82, -5.59, 18.69], [-0.98, -2.61, 18.94], [-2.94, -2.13, 18.98], [-2.94, -0.41, 19.46], [-8.82, -9.94, 19.96], [-10.78, -8.59, 20.13], [-2.94, -3.09, 20.61], [-8.82, -4.45, 20.77], [-2.94, -5.91, 21.28], [-2.94, -7.63, 21.76], [-8.82, -8.11, 21.79], [-0.98, -0.09, 22.05], [-2.94, -1.49, 22.52], [-8.82, -3.0, 22.82], [-2.93, -7.97, 23.65], [-8.81, -9.53, 23.99], [-10.79, -10.87, 24.23], [-2.95, -3.15, 24.47], [-8.95, -3.39, 24.63], [-8.89, -5.05, 25.41], [-2.94, -6.63, 25.79], [-8.66, -7.86, 26.21], [-1.1, -2.26, 26.08], [-2.91, -0.81, 26.7], [-8.96, -10.5, 26.53], [-8.78, -9.12, 27.6], [-10.82, -8.4, 27.72], [-3.02, -5.53, 27.76], [-8.82, -3.98, 27.88], [-2.93, -2.68, 28.26], [-1.33, -1.08, 50.99], [-6.57, -9.88, 50.42], [-3.95, -9.87, 48.22], [-1.35, -1.07, 46.11], [-6.59, -9.87, 45.31], [-1.34, -1.07, 43.41], [-6.58, -9.87, 42.61], [-3.96, -9.87, 40.49], [-1.35, -1.07, 38.36], [-6.59, -9.87, 37.56], [-1.34, -1.07, 35.67], [-6.58, -9.87, 34.87], [-3.89, -9.81, 32.63], [-1.35, -0.95, 30.8], [-6.69, -9.92, 29.86], [-5.25, -3.28, 50.99], [-6.57, -1.08, 50.42], [-3.95, -1.07, 48.22], [-5.27, -3.27, 46.11], [-6.59, -1.08, 45.31], [-5.26, -3.27, 43.41], [-6.58, -1.07, 42.61], [-3.96, -1.07, 40.49], [-5.27, -3.27, 38.36], [-6.59, -1.08, 37.56], [-5.26, -3.27, 35.67], [-6.58, -1.07, 34.87], [-4.02, -1.02, 32.81], [-5.32, -3.43, 30.91], [-6.71, -1.42, 29.83], [-5.25, -7.67, 50.99], [-6.57, -5.48, 50.42], [-3.95, -5.47, 48.22], [-5.27, -7.67, 46.11], [-6.59, -5.47, 45.31], [-5.26, -7.67, 43.41], [-6.58, -5.47, 42.61], [-3.96, -5.47, 40.49], [-5.27, -7.67, 38.36], [-6.59, -5.47, 37.56], [-5.26, -7.67, 35.67], [-6.58, -5.47, 34.87], [-3.97, -5.56, 32.76], [-5.19, -7.78, 30.27], [-6.78, -5.8, 29.76], [-9.17, -5.48, 50.99], [-2.65, -3.28, 50.42], [-7.87, -3.27, 48.22], [-9.19, -5.47, 46.11], [-2.67, -3.27, 45.31], [-9.18, -5.47, 43.41], [-2.66, -3.27, 42.61], [-7.88, -3.27, 40.49], [-9.19, -5.47, 38.36], [-2.67, -3.27, 37.56], [-9.18, -5.47, 35.67], [-2.66, -3.27, 34.87], [-7.92, -3.26, 32.82], [-9.21, -5.36, 30.71], [-2.84, -2.93, 30.22], [-9.17, -9.87, 50.99], [-10.49, -7.68, 50.42], [-7.87, -7.67, 48.22], [-9.19, -9.87, 46.11], [-10.51, -7.67, 45.31], [-9.18, -9.87, 43.41], [-10.5, -7.67, 42.61], [-7.88, -7.67, 40.49], [-9.19, -9.87, 38.36], [-10.51, -7.67, 37.56], [-9.18, -9.87, 35.67], [-10.5, -7.67, 34.87], [-7.94, -7.7, 32.69], [-9.27, -9.92, 30.18], [-2.9, -6.94, 29.21]], "largest_force_eV_per_A": 0.019}, "run_times": ["structure search with the learned potential PET-MAD and D3 (203 atoms): 448 s on 16 vCPUs (AMD EPYC).", "r²SCAN+rVV10 potentials and edges of a bulk crystal in our DFT code, 2 runs (5 to 32 atoms): 4 to 9 s each on 16 vCPUs (AMD EPYC).", "HSE06 band edges of a bulk crystal in our DFT code (32 atoms): 17 s on 60 vCPUs (AMD EPYC).", "HSE06 band edges of a bulk crystal in our DFT code (5 atoms): 6 s on 16 vCPUs (AMD EPYC).", "r²SCAN+rVV10 relaxation of a slab in our DFT code, 7 runs (75 to 203 atoms): 117 to 2,304 s each on 16 vCPUs (Intel Xeon).", "r²SCAN+rVV10 single point of a slab in our DFT code, 7 runs (75 to 203 atoms): 97 to 934 s each on 16 vCPUs (Intel Xeon)."]}